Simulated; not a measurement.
{"material": "Cmcm HfGe₂(010) on F-43m BN(110)", "family": "metals on semiconductors and insulators", "design": {"substrate": "BN F-43m", "film": "HfGe2", "fit": 1}, "method": "One abrupt interface between two stoichiometric slabs in vacuum, at 0 K, with the film strained to the substrate. Indices are on the axes of each space group's standard setting. Each crystal was relaxed beforehand in r²SCAN+rVV10 in VASP. The learned potential PET-MAD ranked its faces and endings, and with D3 chose the arrangement, and but for magnetic metals and some other magnets set the film's thinning and inner displacements and each slab's far face, which DFT holds as they are. r²SCAN+rVV10 in our DFT code (PAW, 480 eV, dipole correction) relaxed up to 6 Å on each side of the interface, and the same atoms of each slab alone, for up to three pairs of endings. The values are those of the pair with the highest work of separation less the cost of its two cuts, which is the potential's less what the bare slabs gain in DFT. Band edges are those of the unstrained bulk crystals in HSE06, plus any spin–orbit shift from r²SCAN in VASP, lined up by the atoms' potentials in each slab's middle, and followed to the interface along any field there.", "check_against_measurements": {"summary": "The barriers were compared with published measurements on 249 pairs, whatever face was measured and with a pair's two barriers related by its measured gap, and were 0.45 eV off for electrons and 0.53 for holes (root mean square), with the largest misses on wide gaps. Their differences between two substrates under one metal beat predicting none, though for electrons only narrowly without the gaps of over 5 eV, but those between two metals on one substrate didn't: they were 0.44 eV off against 0.38, though 70% of those measured at 0.2 eV or more had the right sign. The works were compared with those of 62 pairs, mostly from liquid drops on ceramics or glass and then raised by 28% (the median by which the solid metals' calculated surface energies exceed their liquids' measured surface tensions), and were 0.76 J/m² too high on average, most of all on nitrides, SiC and diamond, and their differences were worse than predicting none (1.04 against 0.54 J/m²). The dipole is unchecked. Where two metals' barriers were calculated to differ by 0.65 eV or more, the measured difference was typically a third of that, so a ranking of metals is the calculation's, and may not hold in real contacts. The 25 electron barriers that were calculated at 0.6 eV or less, with 1.5 eV or more for holes, were 0.5 eV too low on average. About a fifth of the library was added after this comparison: most of its magnets, ordered alloys and semimetals, every crystal of over 24 atoms, and those with Pr, Nd or a noble gas. Eleven electron barriers with those metals, seven of them Cr's, were then 0.77 eV off, or 0.43 without Cr on BN, which was 2.2 eV too low. Three more were stopped unfinished.", "properties": {"electron barrier": {"bar": "missed, with an error in a change of substrate of 0.63 eV, against a bar of 0.40 and 1.31 for predicting no change", "least_change_taken_as_resolved": "0.65 eV"}, "hole barrier": {"bar": "missed, with an error in a change of substrate of 0.80 eV, against a bar of 0.40 and 1.71 for predicting no change", "least_change_taken_as_resolved": "0.8 eV"}}, "failed": {"a barrier's change between two metals on one substrate": "an error of 0.44 eV, against a bar of 0.40 and 0.38 for predicting no change", "work of separation": "an error in a change of 1.04 J/m², against a bar of 0.45 and 0.54 for predicting no change"}}, "known_limit": "Against measurements of liquid metals on crystals with a gap, this method's works of separation did worse than predicting no change. They are those of ideal, clean faces, and can be many times the measured ones, above all on diamond, SiC and nitrides. Our DFT code often warns that a k-mesh, which is shifted off Γ, lacks the crystal's symmetry. For 107 bulk crystals with that warning, the HSE06 gaps were within 0.1 eV of VASP's. Its effect on the slabs is untested.", "warnings": ["Nothing tests how far the two crystals would react in time, or whether this interface could be grown. Other faces, endings or oxygen contents can give very different values."], "substrate": {"formula": "BN", "space_group": "F-43m", "lattice_lengths_A": [3.611, 3.611, 3.611], "face": "(110)", "cells_in_the_ending": 1, "outer_planes_before_relaxing": "BN, BN at 1.3 Å, BN at 2.6 Å", "on_the_relaxed_bare_face": "each element's outermost atom lies at a depth of 0.0 Å for N and 0.2 Å for B", "hse06_gap_eV": 5.79, "r2scan_rvv10_gap_without_spin_orbit_coupling_eV": 4.96, "spin_orbit_coupling_included": false, "bare_ionisation_energy_eV": 7.97, "bare_electron_affinity_eV": 2.17}, "film": {"formula": "HfGe2", "space_group": "Cmcm", "lattice_lengths_A": [3.78, 14.938, 3.733], "face": "(010)", "cells_in_the_ending": 1, "outer_planes_before_relaxing": "Hf, Ge at 0.7 Å, Ge at 2.5 Å", "on_the_relaxed_bare_face": "each element's outermost atom lies at a depth of 0.0 Å for Ge and 0.2 Å for Hf", "note": "The lattice lengths are the unstrained crystal's, and the bare levels the strained film's.", "bare_work_function_eV": 3.79}, "fit": "2 cells of HfGe₂(010) on 3 of BN(110), with [001] along [001], in 27.7 Å² and 90 atoms; the film is strained by +1.3% and −3.3% in the plane and +1.1% along its normal", "values": {"electron_barrier_eV": 2.58, "hole_barrier_eV": 3.21, "work_of_separation_J_per_m2": 2.09, "shortest_distance_across_A": 2.18, "interface_dipole_eV": -0.96}, "standard_errors": {}, "definitions": {"electron_barrier_eV": "The substrate's conduction edge less the Fermi level.", "hole_barrier_eV": "The Fermi level less the substrate's valence edge.", "work_of_separation_J_per_m2": "The energy to part the interface into two relaxed slabs, with the film still strained.", "shortest_distance_across_A": "The shortest distance between an atom of the substrate and one of the film.", "interface_dipole_eV": "How far joining raises the film's levels against the substrate's, from where a common vacuum level puts them."}, "search": ["the learned potential PET-MAD, with D3's dispersion, relaxed 32 placings of 2 pairs of endings, and has a work of separation of 1.69 J/m² for this one", "BN ends, before relaxing and in one cell of its face, in BN, BN at 1.3 Å, BN at 2.6 Å", "HfGe₂ ends, before relaxing and in one cell of its face, in Hf, Ge at 0.7 Å, Ge at 2.5 Å"], "other_endings": ["in the same DFT with HfGe₂ ending in Ge₂, Hf at 2.2 Å, Ge at 2.9 Å, which ranks 1.69 J/m² behind: electron barrier 2.95 eV, hole barrier 2.84 eV, dipole +0.04 eV and work of separation 0.40 J/m², with a bare work function of 5.17 eV for HfGe₂ and Ge–B nearest across (its joined cell's furthest atom, of B, moved 0.31 Å)"], "bonding": "shortest distance across 2.18 Å (Hf–N, the film's atom first); contacts within 1.17 times their covalent radii and 0.7 Å of both atoms' shortest: Hf–N 10.8 per nm² at 2.18–2.33 Å, Hf–B 10.8 per nm² at 2.35–2.79 Å", "structure": {"cell_A": [[0.0, 3.611, 0.0], [-7.659, 0.0, 0.0], [0.0, 0.0, 40.96]], "symbols": "B N B N B N B N B N B N B N B N B N B N B N B N B N B N B N B N B N B N B N B N B N B N B N B N B N B N B N B N B N B N B N B N B N Ge Ge Hf Ge Ge Hf Ge Ge Hf Ge Ge Hf Ge Ge Hf Ge Ge Hf Ge Ge Hf Ge Ge Hf", "substrate_atoms": 66, "positions_from_the_learned_potential_A": [[-5.11, 3.42, 6.97], [-3.83, 2.76, 6.75], [-3.83, 1.8, 7.97], [-5.11, 0.92, 7.99], [-5.11, 3.61, 9.31], [-3.83, 2.71, 9.3], [-3.83, 1.81, 10.57], [-5.11, 0.9, 10.57], [-5.11, 3.61, 11.84], [-3.83, 2.71, 11.84], [-3.83, 1.81, 13.12], [-5.11, 0.9, 13.12], [-5.11, 0.0, 14.39], [-3.83, 2.71, 14.39], [-3.83, 1.81, 15.67], [-5.11, 0.9, 15.67], [-5.11, 0.01, 16.91], [-3.83, 2.72, 16.94], [-3.84, 1.82, 18.21], [-5.11, 0.95, 18.19], [-5.11, 3.59, 19.33], [-3.86, 2.75, 19.45], [-2.55, 3.42, 6.97], [-1.28, 2.76, 6.75], [-1.28, 1.8, 7.97], [-2.55, 0.92, 7.99], [-2.55, 3.61, 9.31], [-1.28, 2.71, 9.3], [-1.28, 1.81, 10.57], [-2.55, 0.9, 10.57], [-2.55, 3.61, 11.84], [-1.28, 2.71, 11.84], [-1.28, 1.81, 13.12], [-2.55, 0.9, 13.12], [-2.55, 0.0, 14.39], [-1.28, 2.71, 14.39], [-1.28, 1.81, 15.67], [-2.55, 0.9, 15.67], [-2.55, 3.6, 16.92], [-1.28, 2.7, 16.96], [-1.28, 1.79, 18.23], [-2.56, 0.92, 18.27], [-2.57, 3.47, 19.34], [-1.28, 2.74, 19.51], [-0.0, 3.42, 6.97], [-6.38, 2.76, 6.75], [-6.38, 1.8, 7.97], [-0.0, 0.92, 7.99], [-7.66, 3.61, 9.31], [-6.38, 2.71, 9.3], [-6.38, 1.81, 10.57], [-7.66, 0.9, 10.57], [0.0, 3.61, 11.84], [-6.38, 2.71, 11.84], [-6.38, 1.81, 13.12], [-7.66, 0.9, 13.12], [-7.66, 0.0, 14.39], [-6.38, 2.71, 14.39], [-6.38, 1.81, 15.67], [0.0, 0.9, 15.67], [-7.66, 3.6, 16.92], [-6.39, 2.72, 16.94], [-6.37, 1.82, 18.21], [-7.65, 0.92, 18.27], [-7.64, 3.47, 19.34], [-6.35, 2.75, 19.45], [-7.04, 2.47, 34.19], [-5.13, 0.66, 34.21], [-7.04, 0.66, 31.89], [-5.12, 2.47, 31.51], [-1.29, 0.67, 29.62], [-7.03, 2.47, 28.9], [-5.12, 2.47, 26.75], [-7.03, 0.67, 26.72], [-5.11, 0.66, 24.58], [-7.03, 2.47, 23.87], [-7.0, 0.66, 22.04], [-1.28, 2.48, 21.71], [-3.21, 2.47, 34.19], [-1.3, 0.66, 34.21], [-3.21, 0.66, 31.89], [-1.29, 2.47, 31.51], [-5.11, 0.67, 29.62], [-3.2, 2.47, 28.9], [-1.29, 2.47, 26.75], [-3.2, 0.67, 26.72], [-1.29, 0.66, 24.6], [-3.2, 2.47, 23.85], [-3.21, 0.66, 22.02], [-5.11, 2.43, 21.37]], "relaxed_positions_A": [[-5.11, 3.42, 6.97], [-3.83, 2.76, 6.75], [-3.83, 1.8, 7.97], [-5.11, 0.92, 7.99], [-5.11, 3.61, 9.31], [-3.83, 2.71, 9.3], [-3.83, 1.81, 10.57], [-5.11, 0.9, 10.57], [-5.11, 3.61, 11.84], [-3.83, 2.71, 11.84], [-3.83, 1.81, 13.12], [-5.11, 0.9, 13.12], [-5.11, 0.0, 14.39], [-3.83, 2.71, 14.39], [-3.83, 1.81, 15.67], [-5.11, 0.9, 15.67], [-5.11, -0.0, 16.94], [-3.83, 2.71, 16.94], [-3.84, 1.81, 18.24], [-5.1, 0.94, 18.21], [-5.1, 3.61, 19.39], [-3.86, 2.75, 19.46], [-2.55, 3.42, 6.97], [-1.28, 2.76, 6.75], [-1.28, 1.8, 7.97], [-2.55, 0.92, 7.99], [-2.55, 3.61, 9.31], [-1.28, 2.71, 9.3], [-1.28, 1.81, 10.57], [-2.55, 0.9, 10.57], [-2.55, 3.61, 11.84], [-1.28, 2.71, 11.84], [-1.28, 1.81, 13.12], [-2.55, 0.9, 13.12], [-2.55, 0.0, 14.39], [-1.28, 2.71, 14.39], [-1.28, 1.81, 15.67], [-2.55, 0.9, 15.67], [-2.55, 3.6, 16.94], [-1.28, 2.69, 16.95], [-1.28, 1.76, 18.24], [-2.56, 0.9, 18.25], [-2.57, 3.47, 19.38], [-1.28, 2.71, 19.46], [-0.0, 3.42, 6.97], [-6.38, 2.76, 6.75], [-6.38, 1.8, 7.97], [-0.0, 0.92, 7.99], [-7.66, 3.61, 9.31], [-6.38, 2.71, 9.3], [-6.38, 1.81, 10.57], [-7.66, 0.9, 10.57], [0.0, 3.61, 11.84], [-6.38, 2.71, 11.84], [-6.38, 1.81, 13.12], [-7.66, 0.9, 13.12], [-7.66, 0.0, 14.39], [-6.38, 2.71, 14.39], [-6.38, 1.81, 15.67], [0.0, 0.9, 15.67], [-7.66, 3.6, 16.94], [-6.39, 2.71, 16.94], [-6.37, 1.81, 18.24], [-7.66, 0.9, 18.25], [-7.65, 3.47, 19.38], [-6.34, 2.75, 19.46], [-7.03, 2.4, 34.21], [-5.12, 0.6, 34.23], [-7.03, 0.6, 31.91], [-5.11, 2.4, 31.53], [-1.28, 0.6, 29.64], [-7.02, 2.41, 28.92], [-5.11, 2.4, 26.77], [-7.02, 0.6, 26.74], [-5.11, 0.6, 24.6], [-7.02, 2.41, 23.87], [-7.02, 0.6, 21.98], [-1.28, 2.43, 21.62], [-3.2, 2.4, 34.21], [-1.29, 0.6, 34.23], [-3.2, 0.6, 31.91], [-1.28, 2.4, 31.53], [-5.11, 0.6, 29.64], [-3.19, 2.41, 28.92], [-1.28, 2.4, 26.77], [-3.19, 0.6, 26.74], [-1.28, 0.59, 24.58], [-3.2, 2.41, 23.87], [-3.19, 0.6, 21.98], [-5.11, 2.36, 21.39]], "largest_force_eV_per_A": 0.182}, "run_times": ["structure search with the learned potential PET-MAD and D3 (90 atoms): 179 s on 16 vCPUs (Intel Xeon).", "r²SCAN+rVV10 potentials and edges of a bulk crystal in our DFT code (2 atoms): 5 s on 16 vCPUs (AMD EPYC).", "HSE06 band edges of a bulk crystal in our DFT code (2 atoms): 6 s on 16 vCPUs (AMD EPYC).", "r²SCAN+rVV10 relaxation of a slab in our DFT code, 5 runs (24 to 90 atoms): 36 to 494 s each on 16 vCPUs (AMD EPYC, Intel Xeon).", "r²SCAN+rVV10 single point of a slab in our DFT code, 5 runs (24 to 90 atoms): 25 to 123 s each on 16 vCPUs (AMD EPYC, Intel Xeon)."]}